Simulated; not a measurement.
{"reaction": "MoO2Br2 + SiH(NH2)3 → MoH(O)(OSi(NH2)3)Br2", "site": "SiH(NH2)3 stands for a hydride on nitride. The surface is silicon nitride.", "what": "Addition across Mo=O. It breaks Si–H, and makes Mo–H and Si–O.", "about": "In area-selective deposition, unwanted growth often starts at a few sites or flaws of the surface that should stay bare. This is one first reaction at such a site, of a precursor, a fragment of one, an inhibitor, a co-reactant or a by-product. The second reactant is a small molecule that stands for one site of a surface, and its other groups only cap the bonds that would go on into the solid. It's free in the gas, so it lacks the solid's stiffness, crowding and neighbouring sites, and a cap that bends round and binds can set a value or a trend. Each molecule is taken as a monomer, though some dimerise, as many of Al's do. The entropies and rates are those of two free molecules, so they don't give a chance of sticking to a surface. The reaction was listed by rule, so the same pair may react faster in another way, and its molecules may never have been made. A complex may be held by a cap, and needn't be the lowest. Formulas show which atoms were joined at the start, and no multiple bonds.", "method": {"program": "PySCF 2.15.1, in Gaussian basis sets with density fitting. Elements beyond Kr have scalar-relativistic core potentials, and lighter ones no relativity.", "search": "The learned potential OrbMol-v2 searched each molecule's shapes, conformers and spins. It sought the path from random guesses with the bonds half made, and by drawing the free molecules together, and followed each saddle down on both sides. Isomers of one complex are taken to interconvert freely.", "structures": "The lowest few forms of each molecule and the lowest path's saddles were relaxed in ωB97X-D3(BJ), in def2-TZVP with def2-SVP on C and H. So were that path's intermediates, and the reactants' complex and the deepest one where the potential binds them by over 34 kJ/mol, in one whole spin. That functional also gave the harmonic vibrations (by finite differences), the dipoles, the Mayer bond orders and the Hirshfeld charges, whose free atoms are spherical, spin-restricted Hartree–Fock ones. A structure that is marked as repeated is ωB97X-V's instead, as are its vibrations.", "energies": "Single points on those structures in def2-TZVPD, with no counterpoise correction. ωB97M-V is the main method, and each molecule has the spin that is lowest in it. Open shells are unrestricted, and so is a singlet saddle, pair's complex or molecule with a partly filled d shell, where ωB97X-D3(BJ) finds that lower. Those states were tested for stability only in that functional, from which the others start. The d⁰ molecules of Cr, Ru and Os were tested too, unless a doubt says otherwise, but are taken as open shells only where all four functionals prefer that by 8 kJ/mol or more, since exact exchange favours it. Other singlet molecules are restricted and untested. r²SCAN has no exact exchange, and usually puts barriers too low. Spin–orbit coupling is left out, but for the levels of free O, OH and halogen atoms, which are from separate first-order PBE0 runs in our DFT code.", "thermal_terms": "Ideal gases at 1 bar, of rigid rotors with unscaled harmonic vibrations, each in one conformer. The entropy of modes under about 100 cm⁻¹ is damped by Grimme's formula. All the methods share these terms.", "rates": "Transition-state theory from the free reactants over each saddle, with Eckart's tunnelling. That is in series with their meeting, as hard spheres 5 Å across, and with the products' parting, by detailed balance with such a meeting (or for a single product, with its falling apart at kT/h). They're forward rates, in the limit of high pressure, with any complex in a steady state. An error of 10 kJ/mol changes one eightfold at 300 °C. The shared entropies' error can be tenfold too, and isn't in the spread."}, "known_errors": ["Against measurements on small molecules, ωB97M-V missed three of our five marks. Its reaction enthalpies are off by 7 kJ/mol on average (8%) in 27 cases with no transition metal, which passed, and by 20 (24%) in 14 with one, which missed. Its 16 rates of abstraction are off threefold on average, which passed. Its 12 other rates are off twentyfold, and their changes between like cases by 106%, which missed. The worst are its only two of transition metals: Ti(NMe2)4 with NH3 is ten million times too slow, for no known reason, and Fe(CO)4 with H2, which changes spin, 20,000 times too fast. Its 20 activation energies are off by 7 kJ/mol (42%), which missed. In that order CCSD(T), which lacks that Ti case, is off by 6%, 16%, elevenfold, eightfold and 21%. Four more cases have no calculated rate. Nearly all the rates are of silanes and germanes, and none is of Mo, W, Ru, Rh or Ir, nor of an exchange between centres, a silylation, an addition to an oxo or a transfer of O.", "In 47 random cases with a rate, most of them small, a separate search from other random starts gave one over ten times higher in 1 (2%), by 300,000 times, and over ten times lower in 2.", "DFT refines only the potential's lowest saddle for a stage, unless that fails. ", "No site's model was checked against a measurement on a surface. So a small difference between two sites may be chance."], "molecules": {"MoO2Br2": {"spin": "singlet", "charges_e": ["Mo +0.83"], "dipole_D": 1.25, "symmetry_number": 2}, "SiH(NH2)3": {"spin": "singlet", "reacting_bonds": ["Si–H 1.49 Å, order 0.95"], "charges_e": ["Si +0.42"], "dipole_D": 1.11, "symmetry_number": 1}, "MoH(O)(OSi(NH2)3)Br2": {"spin": "singlet", "reacting_bonds": ["Mo–H 1.67 Å, order 0.91", "Si–O 1.67 Å, order 1.01"], "charges_e": ["Mo +0.75", "Si +0.49"], "dipole_D": 5.69, "symmetry_number": 1}}, "the_parted_bond_in_the_product": "Si–H 3.79 Å, order 0.00", "reaction_enthalpy_at_298_K_kJ_mol": {"ωB97M-V": -118.3, "PW6B95-D3(BJ)": -113.1, "PBE0-D3(BJ)": -111.9, "r²SCAN-D4": -101.8, "range": "16.5 kJ/mol, 15% of their mean size", "signs": "agree"}, "of_which_zero_point_kJ_mol": 7.8, "reaction_entropy_at_298_K_J_mol_K": -186.2, "ωB97M-V_reaction_free_energy_at_1_bar_kJ_mol": {"100 °C": -48.1, "200 °C": -28.6, "300 °C": -9.2, "400 °C": 10.1}, "paths": [{"whole_spin": "singlet", "tries": 224, "path": "The lowest found. A lower one may exist.", "stages": [{"repeated": "So it was repeated in ωB97X-V, which gave any structure and vibrations here. ", "saddle_between": "the reactants' complex and the product, by descents on the potential, whose saddle is like this one", "imaginary_mode_cm-1": "220i", "enthalpy_over_the_free_reactants_at_298_K_kJ_mol": {"ωB97M-V": 17.9, "PW6B95-D3(BJ)": 6.7, "PBE0-D3(BJ)": 9.3, "r²SCAN-D4": 11.2, "range": "11.2 kJ/mol, 99% of their mean size", "signs": "agree"}, "of_which_zero_point_kJ_mol": 7.9, "entropy_at_298_K_J_mol_K": -199.1, "parting": ["Si–H 1.69 Å, order 0.42"], "forming": ["Mo–H 1.82 Å, order 0.51", "Si–O 2.09 Å, order 0.44"], "other_bonds_between_the_two": ["Mo–N 2.58 Å, order 0.23", "Mo–Si 2.70 Å, order 0.30"], "charge_on_the_first_reactants_atoms_e": -0.25, "structure_Å": "Mo 0.00 0.00 0.00; Br -1.87 1.34 1.06; Br -1.17 -0.13 -2.14; O 1.70 0.04 -0.42; O -0.23 -1.46 0.74; N 0.80 2.35 -0.69; H 0.27 3.20 -0.60; H 1.05 2.16 -1.65; Si 1.86 1.87 0.60; H 0.73 0.89 1.40; N 1.67 3.11 1.77; H 2.16 3.03 2.66; H 0.76 3.51 1.92; N 3.50 1.53 0.64; H 3.91 0.74 0.17; H 4.15 2.13 1.12"}]}], "rates": {"°C": [100, 200, 300, 400], "log10_rate_constant_cm3_per_molecule_and_s": {"ωB97M-V": [-19.4, -18.8, -18.3, -18.0], "PW6B95-D3(BJ)": [-17.8, -17.5, -17.3, -17.2], "PBE0-D3(BJ)": [-18.2, -17.8, -17.6, -17.4], "r²SCAN-D4": [-18.4, -18.0, -17.7, -17.5], "range": [1.6, 1.3, 1.0, 0.8]}, "ωB97M-V_log10_chance_per_collision": [-9.8, -9.3, -8.9, -8.6], "ωB97M-V_limited_at_300_°C_by": "a saddle", "ωB97M-V_tunnelling_factor_at_the_highest_saddle": [1.0, 1.0, 1.0, 1.0]}, "doubts": ["Some of these results are doubtful; see the notes after them."], "notes_on_the_results": {"doubts": ["In the product the new group has bent back and binds the metal again (Mo–N 2.53 Å, order 0.30), which lowers its enthalpy and entropy. A surface may not allow that, unless it's by a neighbouring group of the site itself.", "The highest saddle is also held by another of the model's groups (Mo–N 2.58 Å, order 0.23). Unless that is a neighbouring group of the site itself, a surface may not offer it, so the saddle may lie too low."]}, "run_times": ["search over shapes, conformers and spins, with the learned potential OrbMol-v2, 3 runs (5 to 16 atoms): 17 to 68 s each on 4 vCPUs (AMD EPYC, Intel Xeon).", "ωB97X-D3(BJ) relaxations and vibrations, and single points in four functionals, in PySCF, 2 runs (5 to 11 atoms): 147 to 280 s each on 8 vCPUs (AMD EPYC).", "ωB97X-D3(BJ) relaxations and vibrations, and single points in four functionals, in PySCF (16 atoms): 4,418 s on 16 vCPUs (AMD EPYC).", "search for a reaction's path, with the learned potential OrbMol-v2, 2 runs (16 atoms): 552 to 590 s each on 16 vCPUs (AMD EPYC).", "ωB97X-D3(BJ) saddle search and vibrations, and single points in four functionals, in PySCF (16 atoms): 2,066 s on 16 vCPUs (AMD EPYC).", "ωB97X-V saddle search and vibrations, and single points in four functionals, in PySCF (16 atoms): 1,468 s on 32 vCPUs (AMD EPYC).", "ωB97X-D3(BJ) relaxation of a complex, its vibrations, and single points in four functionals, in PySCF (16 atoms): 2,075 s on 16 vCPUs (Intel Xeon)."]}